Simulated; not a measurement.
{"material": "Pnma Ca₂Sn(100) on Cmcm MgTi₂O₅(110)", "family": "junctions of semiconductors and insulators", "design": {"substrate": "MgTi2O5", "film": "Ca2Sn", "fit": 1}, "method": "One abrupt interface between two stoichiometric slabs in vacuum, at 0 K, with the film strained to the substrate. Indices are on the axes of each space group's standard setting. Each crystal was relaxed beforehand in r²SCAN+rVV10 in VASP. The learned potential PET-MAD ranked its faces and endings, and with D3 chose the arrangement, and but for magnetic metals and some other magnets set the film's thinning and inner displacements and each slab's far face, which DFT holds as they are. r²SCAN+rVV10 in our DFT code (PAW, 480 eV, dipole correction) relaxed up to 6 Å on each side of the interface, and the same atoms of each slab alone, for up to three pairs of endings. The values are those of the pair with the highest work of separation less the cost of its two cuts, which is the potential's less what the bare slabs gain in DFT. Band edges are those of the unstrained bulk crystals in HSE06, plus any spin–orbit shift from r²SCAN in VASP, lined up by the atoms' potentials in each slab's middle, and followed to the interface along any field there.", "check_against_measurements": {"summary": "The valence offsets were compared with published measurements on 103 pairs, whatever face was measured, and the conduction offsets on 40, many of them derived from measured gaps. They were 0.91 and 0.93 eV off (root mean square). Half of the valence offsets were within 0.38 eV, but 19 missed by over 1 eV, and the worst by 3.9 eV. Sorted afterwards, those with a face that is said to be made neutral by a partly filled plane, or with a warning of a field, did no better than predicting no change, and those with a gap of over 6 eV were about 1.2 eV off. The work and the dipole are unchecked. About a fifth of the library was added after this comparison: most of its magnets, ordered alloys and semimetals, every crystal of over 24 atoms, and those with Pr, Nd or a noble gas.", "properties": {"valence offset": {"bar": "missed, with a mean error in a change of 0.92 eV, against a bar of 0.35 and 1.76 for predicting no change", "least_change_taken_as_resolved": "0.95 eV"}, "conduction offset": {"bar": "missed, with a mean error in a change of 0.70 eV, against a bar of 0.35 and 1.42 for predicting no change", "least_change_taken_as_resolved": "0.95 eV"}}}, "known_limit": "Our DFT code often warns that a k-mesh, which is shifted off Γ, lacks the crystal's symmetry. For 107 bulk crystals with that warning, the HSE06 gaps were within 0.1 eV of VASP's. Its effect on the slabs is untested.", "warnings": ["Nothing tests how far the two crystals would react in time, or whether this interface could be grown. Other faces, endings or oxygen contents can give very different values."], "caution": "Some of these results are doubtful; see the notes after them.", "substrate": {"formula": "MgTi2O5", "space_group": "Cmcm", "lattice_lengths_A": [3.732, 9.705, 9.969], "face": "(110)", "cells_in_the_ending": 1, "outer_planes_before_relaxing": "O₂, MgTi₂O at 0.5 Å, O₂ at 0.9 Å, O₂ at 1.3 Å", "on_the_relaxed_bare_face": "each element's outermost atom lies at a depth of 0.0 Å for O, 0.4 Å for Mg and 0.7 Å for Ti", "hse06_gap_eV": 4.45, "r2scan_rvv10_gap_without_spin_orbit_coupling_eV": 3.23, "spin_orbit_coupling_included": false, "bare_ionisation_energy_eV": 7.72, "bare_electron_affinity_eV": 3.27}, "film": {"formula": "Ca2Sn", "space_group": "Pnma", "lattice_lengths_A": [7.907, 5.04, 9.531], "face": "(100)", "cells_in_the_ending": 1, "outer_planes_before_relaxing": "Ca, Ca at 1.1 Å, Sn₂ at 1.8 Å, Ca at 2.5 Å", "on_the_relaxed_bare_face": "each element's outermost atom lies at a depth of 0.0 Å for Ca and 1.3 Å for Sn", "note": "The lattice lengths are the unstrained crystal's, and the bare levels the strained film's.", "hse06_gap_eV": 0.38, "r2scan_rvv10_gap_without_spin_orbit_coupling_eV": 0.31, "spin_orbit_coupling_included": true, "bare_ionisation_energy_eV": 2.94, "bare_electron_affinity_eV": 2.56}, "fit": "1 cell of Ca₂Sn(100) on 1 of MgTi₂O₅(110), with [010] along [1-10], in 51.8 Å² and 132 atoms; the film is strained by +4.6% and +3.1% in the plane and −5.3% along its normal", "values": {"valence_offset_eV": 3.85, "conduction_offset_eV": -0.22, "work_of_separation_J_per_m2": 1.29, "shortest_distance_across_A": 2.21, "interface_dipole_eV": -0.93, "alignment": "straddling (type I), with the lower conduction edge in Ca₂Sn and the higher valence edge in Ca₂Sn"}, "standard_errors": {"valence_offset_eV": 0.2, "conduction_offset_eV": 0.2, "interface_dipole_eV": 0.2}, "definitions": {"valence_offset_eV": "The film's valence edge less the substrate's.", "conduction_offset_eV": "The film's conduction edge less the substrate's.", "work_of_separation_J_per_m2": "The energy to part the interface into two relaxed slabs, with the film still strained.", "shortest_distance_across_A": "The shortest distance between an atom of the substrate and one of the film.", "interface_dipole_eV": "How far joining raises the film's levels against the substrate's, from where a common vacuum level puts them.", "standard_errors": "Rough allowances for tied endings, a field in a slab, charge in r²SCAN's bands or a semimetal's gap on the k-mesh. They aren't statistical, and leave out the method's own error."}, "search": ["the learned potential PET-MAD, with D3's dispersion, relaxed 32 placings, and has a work of separation of 1.38 J/m² for this one", "MgTi₂O₅ ends, before relaxing and in one cell of its face, in O₂, MgTi₂O at 0.5 Å, O₂ at 0.9 Å, O₂ at 1.3 Å", "Ca₂Sn ends, before relaxing and in one cell of its face, in Ca, Ca at 1.1 Å, Sn₂ at 1.8 Å, Ca at 2.5 Å"], "other_endings": [], "bonding": "shortest distance across 2.21 Å (Ca–O, the film's atom first); contacts within 1.17 times their covalent radii and 0.7 Å of both atoms' shortest: Ca–O 9.6 per nm² at 2.21–2.49 Å, Sn–Ti 1.9 per nm² at 3.14 Å", "structure": {"cell_A": [[5.199, 0.0, 0.0], [0.0, 9.969, 0.0], [0.0, 0.0, 56.0]], "symbols": "O O O Mg Ti Ti O O O O Ti Ti Mg O O O O O O Mg Ti Ti O O O O Ti Ti Mg O O O O O O Mg Ti Ti O O O O Ti Ti Mg O O O O O O Mg Ti Ti O O O O Ti Ti Mg O O O O O O Mg Ti Ti O O O O Ti Ti Mg O O O O O O Mg Ti Ti O O O O Ti Ti Mg O O O Ca Ca Sn Sn Ca Ca Ca Ca Sn Sn Ca Ca Ca Ca Sn Sn Ca Ca Ca Ca Sn Sn Ca Ca Ca Ca Sn Sn Ca Ca Ca Ca Sn Sn Ca Ca", "substrate_atoms": 96, "positions_from_the_learned_potential_A": [[4.05, 9.41, 6.77], [4.04, 5.54, 6.77], [4.89, 2.49, 6.98], [4.97, 7.48, 7.17], [0.21, 4.3, 7.44], [0.21, 0.69, 7.44], [1.19, 8.85, 7.42], [1.19, 6.1, 7.42], [1.95, 1.11, 7.96], [1.95, 3.88, 7.96], [2.77, 5.63, 8.15], [2.77, 9.32, 8.15], [3.24, 2.49, 8.5], [3.5, 7.48, 8.54], [4.42, 0.7, 8.95], [4.42, 4.29, 8.95], [2.53, 9.38, 10.18], [2.53, 5.58, 10.18], [3.37, 2.49, 10.54], [3.56, 7.48, 10.57], [4.14, 4.32, 10.88], [4.14, 0.66, 10.88], [4.94, 8.84, 11.12], [4.94, 6.11, 11.12], [0.56, 1.13, 11.51], [0.56, 3.86, 11.51], [1.36, 5.65, 11.75], [1.36, 9.3, 11.75], [1.94, 2.49, 11.97], [2.13, 7.48, 12.04], [3.0, 0.62, 12.38], [3.0, 4.36, 12.38], [1.18, 9.35, 13.67], [1.18, 5.61, 13.67], [2.04, 2.49, 14.01], [2.24, 7.48, 14.08], [2.81, 4.32, 14.3], [2.81, 0.67, 14.3], [3.59, 8.84, 14.6], [3.59, 6.12, 14.6], [4.44, 1.13, 14.93], [4.44, 3.85, 14.93], [0.03, 5.65, 15.23], [0.03, 9.3, 15.23], [0.6, 2.49, 15.45], [0.79, 7.48, 15.53], [1.66, 0.62, 15.86], [1.66, 4.36, 15.86], [5.04, 9.35, 17.16], [5.04, 5.61, 17.16], [0.7, 2.49, 17.49], [0.9, 7.48, 17.57], [1.47, 4.32, 17.79], [1.47, 0.67, 17.79], [2.25, 8.84, 18.09], [2.25, 6.12, 18.09], [3.1, 1.13, 18.41], [3.1, 3.85, 18.41], [3.89, 5.65, 18.71], [3.89, 9.3, 18.71], [4.46, 2.49, 18.93], [4.65, 7.48, 19.01], [0.32, 0.62, 19.34], [0.32, 4.36, 19.34], [3.7, 9.35, 20.64], [3.7, 5.61, 20.64], [4.56, 2.49, 20.97], [4.76, 7.48, 21.05], [0.12, 4.33, 21.25], [0.13, 0.7, 21.23], [0.9, 8.85, 21.53], [0.91, 6.12, 21.61], [1.77, 1.14, 21.84], [1.75, 3.86, 21.9], [2.54, 5.64, 22.2], [2.53, 9.31, 22.07], [3.11, 2.5, 22.43], [3.32, 7.49, 22.47], [4.18, 0.62, 22.86], [4.18, 4.33, 22.89], [2.29, 9.4, 23.98], [2.36, 5.65, 24.16], [3.09, 2.48, 24.52], [3.44, 7.48, 24.43], [3.9, 4.4, 24.8], [3.86, 0.73, 24.75], [4.59, 8.88, 25.36], [4.78, 6.14, 25.1], [0.32, 1.2, 25.27], [0.12, 3.96, 25.98], [1.23, 5.75, 25.87], [1.24, 9.37, 25.44], [1.61, 2.55, 25.97], [1.96, 7.64, 25.9], [2.54, 0.44, 26.32], [2.63, 4.37, 26.27], [1.16, 2.11, 49.23], [1.16, 5.92, 48.38], [3.76, 3.9, 47.96], [1.16, 9.05, 47.82], [3.76, 0.68, 47.14], [3.77, 7.11, 46.2], [1.17, 3.18, 45.76], [1.17, 9.43, 44.63], [3.77, 1.25, 44.01], [1.16, 6.23, 44.16], [3.77, 4.45, 43.49], [3.77, 8.23, 42.39], [1.17, 2.08, 42.05], [1.16, 5.86, 40.95], [3.76, 4.07, 40.26], [1.16, 9.06, 40.42], [3.76, 0.87, 39.74], [3.76, 7.06, 38.64], [1.16, 3.24, 38.3], [1.17, 9.43, 37.2], [3.77, 1.25, 36.52], [1.16, 6.23, 36.67], [3.77, 4.45, 36.0], [3.77, 8.23, 34.9], [1.17, 2.08, 34.56], [1.16, 5.86, 33.46], [3.76, 4.07, 32.77], [1.16, 9.06, 32.93], [3.77, 0.88, 32.37], [3.75, 7.06, 30.98], [1.23, 3.4, 30.6], [1.14, 9.73, 29.82], [3.77, 1.53, 29.31], [1.14, 6.53, 28.86], [4.0, 4.46, 28.0], [3.57, 8.47, 27.4]], "relaxed_positions_A": [[4.05, 9.41, 6.77], [4.04, 5.54, 6.77], [4.89, 2.49, 6.98], [4.97, 7.48, 7.17], [0.21, 4.3, 7.44], [0.21, 0.69, 7.44], [1.19, 8.85, 7.42], [1.19, 6.1, 7.42], [1.95, 1.11, 7.96], [1.95, 3.88, 7.96], [2.77, 5.63, 8.15], [2.77, 9.32, 8.15], [3.24, 2.49, 8.5], [3.5, 7.48, 8.54], [4.42, 0.7, 8.95], [4.42, 4.29, 8.95], [2.53, 9.38, 10.18], [2.53, 5.58, 10.18], [3.37, 2.49, 10.54], [3.56, 7.48, 10.57], [4.14, 4.32, 10.88], [4.14, 0.66, 10.88], [4.94, 8.84, 11.12], [4.94, 6.11, 11.12], [0.56, 1.13, 11.51], [0.56, 3.86, 11.51], [1.36, 5.65, 11.75], [1.36, 9.3, 11.75], [1.94, 2.49, 11.97], [2.13, 7.48, 12.04], [3.0, 0.62, 12.38], [3.0, 4.36, 12.38], [1.18, 9.35, 13.67], [1.18, 5.61, 13.67], [2.04, 2.49, 14.01], [2.24, 7.48, 14.08], [2.81, 4.32, 14.3], [2.81, 0.67, 14.3], [3.59, 8.84, 14.6], [3.59, 6.12, 14.6], [4.44, 1.13, 14.93], [4.44, 3.85, 14.93], [0.03, 5.65, 15.23], [0.03, 9.3, 15.23], [0.6, 2.49, 15.45], [0.79, 7.48, 15.53], [1.66, 0.62, 15.86], [1.66, 4.36, 15.86], [5.04, 9.35, 17.16], [5.04, 5.61, 17.16], [0.7, 2.49, 17.49], [0.9, 7.48, 17.57], [1.47, 4.32, 17.79], [1.47, 0.67, 17.79], [2.25, 8.84, 18.09], [2.25, 6.12, 18.09], [3.1, 1.13, 18.41], [3.1, 3.85, 18.41], [3.89, 5.65, 18.71], [3.89, 9.3, 18.71], [4.46, 2.49, 18.93], [4.65, 7.48, 19.01], [0.32, 0.62, 19.34], [0.32, 4.36, 19.34], [3.7, 9.35, 20.64], [3.7, 5.61, 20.64], [4.56, 2.49, 20.97], [4.76, 7.48, 21.05], [0.12, 4.33, 21.28], [0.12, 0.7, 21.26], [0.9, 8.84, 21.53], [0.91, 6.12, 21.61], [1.76, 1.15, 21.85], [1.75, 3.86, 21.91], [2.54, 5.64, 22.21], [2.53, 9.31, 22.09], [3.11, 2.5, 22.44], [3.31, 7.49, 22.47], [4.17, 0.62, 22.86], [4.19, 4.33, 22.9], [2.28, 9.38, 24.0], [2.34, 5.65, 24.17], [3.1, 2.49, 24.53], [3.42, 7.48, 24.45], [3.88, 4.39, 24.83], [3.85, 0.72, 24.76], [4.59, 8.88, 25.35], [4.75, 6.15, 25.14], [0.32, 1.2, 25.27], [0.14, 3.96, 25.96], [1.22, 5.73, 25.84], [1.22, 9.37, 25.47], [1.63, 2.52, 25.99], [1.95, 7.63, 25.92], [2.55, 0.46, 26.31], [2.64, 4.36, 26.29], [1.2, 2.16, 49.26], [1.2, 5.97, 48.41], [3.8, 3.95, 47.99], [1.2, 9.1, 47.85], [3.8, 0.74, 47.17], [3.8, 7.16, 46.22], [1.2, 3.23, 45.79], [1.2, 9.48, 44.66], [3.8, 1.3, 44.04], [1.2, 6.28, 44.19], [3.8, 4.5, 43.51], [3.8, 8.28, 42.41], [1.2, 2.14, 42.07], [1.2, 5.91, 40.98], [3.8, 4.13, 40.29], [1.2, 9.11, 40.45], [3.8, 0.92, 39.76], [3.8, 7.12, 38.67], [1.2, 3.29, 38.33], [1.2, 9.48, 37.23], [3.8, 1.3, 36.55], [1.2, 6.28, 36.7], [3.8, 4.5, 36.02], [3.8, 8.28, 34.92], [1.2, 2.14, 34.58], [1.2, 5.91, 33.49], [3.8, 4.13, 32.8], [1.2, 9.11, 32.96], [3.81, 0.94, 32.38], [3.77, 7.05, 30.99], [1.26, 3.39, 30.64], [1.18, 9.76, 29.82], [3.85, 1.51, 29.3], [1.17, 6.49, 28.89], [4.01, 4.42, 28.02], [3.58, 8.5, 27.41]], "largest_force_eV_per_A": 0.019}, "notes_on_the_results": {"warnings": ["The slab of MgTi₂O₅ carries a field, by which its levels are put 0.18 eV lower at the interface than in its middle. The values are less sure for that.", "In r²SCAN's narrower gaps the two crystals' bands overlap, so charge that passes between them may make the offsets too small."]}, "run_times": ["structure search with the learned potential PET-MAD and D3 (132 atoms): 381 s on 16 vCPUs (AMD EPYC).", "r²SCAN+rVV10 potentials and edges of a bulk crystal in our DFT code, 2 runs (12 to 16 atoms): 7 to 15 s each on 16 vCPUs (AMD EPYC, Intel Xeon).", "HSE06 band edges of a bulk crystal in our DFT code, 2 runs (12 to 16 atoms): 13 to 21 s each on 16 vCPUs (AMD EPYC, Intel Xeon).", "r²SCAN+rVV10 relaxation of a slab in our DFT code, 3 runs (36 to 132 atoms): 30 to 317 s each on 16 vCPUs (AMD EPYC, Intel Xeon).", "r²SCAN+rVV10 single point of a slab in our DFT code, 3 runs (36 to 132 atoms): 28 to 107 s each on 16 vCPUs (AMD EPYC, Intel Xeon)."]}